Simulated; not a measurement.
{"material": "R-3c Ga₂O₃(01-12) on Fdd2 PtF₄(100)", "family": "junctions of semiconductors and insulators", "design": {"substrate": "PtF4", "film": "Ga2O3 R-3c", "fit": 1}, "method": "One abrupt interface between two stoichiometric slabs in vacuum, at 0 K, with the film strained to the substrate. Indices are on the axes of each space group's standard setting. Each crystal was relaxed beforehand in r²SCAN+rVV10 in VASP. The learned potential PET-MAD ranked its faces and endings, and with D3 chose the arrangement, and but for magnetic metals and some other magnets set the film's thinning and inner displacements and each slab's far face, which DFT holds as they are. r²SCAN+rVV10 in our DFT code (PAW, 480 eV, dipole correction) relaxed up to 6 Å on each side of the interface, and the same atoms of each slab alone, for up to three pairs of endings. The values are those of the pair with the highest work of separation less the cost of its two cuts, which is the potential's less what the bare slabs gain in DFT. Band edges are those of the unstrained bulk crystals in HSE06, plus any spin–orbit shift from r²SCAN in VASP, lined up by the atoms' potentials in each slab's middle, and followed to the interface along any field there.", "check_against_measurements": {"summary": "The valence offsets were compared with published measurements on 103 pairs, whatever face was measured, and the conduction offsets on 40, many of them derived from measured gaps. They were 0.91 and 0.93 eV off (root mean square). Half of the valence offsets were within 0.38 eV, but 19 missed by over 1 eV, and the worst by 3.9 eV. Sorted afterwards, those with a face that is said to be made neutral by a partly filled plane, or with a warning of a field, did no better than predicting no change, and those with a gap of over 6 eV were about 1.2 eV off. The work and the dipole are unchecked. About a fifth of the library was added after this comparison: most of its magnets, ordered alloys and semimetals, every crystal of over 24 atoms, and those with Pr, Nd or a noble gas.", "properties": {"valence offset": {"bar": "missed, with a mean error in a change of 0.92 eV, against a bar of 0.35 and 1.76 for predicting no change", "least_change_taken_as_resolved": "0.95 eV"}, "conduction offset": {"bar": "missed, with a mean error in a change of 0.70 eV, against a bar of 0.35 and 1.42 for predicting no change", "least_change_taken_as_resolved": "0.95 eV"}}}, "known_limit": "Our DFT code often warns that a k-mesh, which is shifted off Γ, lacks the crystal's symmetry. For 107 bulk crystals with that warning, the HSE06 gaps were within 0.1 eV of VASP's. Its effect on the slabs is untested.", "warnings": ["Nothing tests how far the two crystals would react in time, or whether this interface could be grown. Other faces, endings or oxygen contents can give very different values."], "caution": "Some of these results are doubtful; see the notes after them.", "substrate": {"formula": "PtF4", "space_group": "Fdd2", "lattice_lengths_A": [9.236, 9.595, 5.534], "face": "(100)", "cells_in_the_ending": 1, "outer_planes_before_relaxing": "F₂, Pt at 1.2 Å, F₄ at 2.3 Å (the cut goes through a plane of F₄, and leaves it partly filled, with F₂)", "on_the_relaxed_bare_face": "each element's outermost atom lies at a depth of 0.0 Å for F and 1.4 Å for Pt", "hse06_gap_eV": 3.3, "r2scan_rvv10_gap_without_spin_orbit_coupling_eV": 1.82, "spin_orbit_coupling_included": true, "bare_ionisation_energy_eV": 11.73, "bare_electron_affinity_eV": 8.43}, "film": {"formula": "Ga2O3", "space_group": "R-3c", "lattice_lengths_A": [4.985, 4.985, 13.421], "face": "(01-12)", "cells_in_the_ending": 1, "outer_planes_before_relaxing": "O₂, Ga₂ at 0.3 Å, O₂ at 1.1 Å, Ga₂ at 1.9 Å", "on_the_relaxed_bare_face": "each element's outermost atom lies at a depth of 0.0 Å for O and 0.4 Å for Ga", "note": "The lattice lengths are the unstrained crystal's, and the bare levels the strained film's.", "hse06_gap_eV": 4.63, "r2scan_rvv10_gap_without_spin_orbit_coupling_eV": 3.53, "spin_orbit_coupling_included": true, "bare_ionisation_energy_eV": 8.14, "bare_electron_affinity_eV": 3.51}, "fit": "2 cells of Ga₂O₃(01-12) on 2 of PtF₄(100), with [01-1-1] along [001], in 53.1 Å² and 180 atoms; the film is strained by +4.0% and −3.8% in the plane and +0.4% along its normal", "values": {"valence_offset_eV": -0.36, "conduction_offset_eV": 0.98, "work_of_separation_J_per_m2": 1.19, "shortest_distance_across_A": 1.92, "interface_dipole_eV": -3.95, "alignment": "straddling (type I), with the lower conduction edge in PtF₄ and the higher valence edge in PtF₄"}, "standard_errors": {}, "definitions": {"valence_offset_eV": "The film's valence edge less the substrate's.", "conduction_offset_eV": "The film's conduction edge less the substrate's.", "work_of_separation_J_per_m2": "The energy to part the interface into two relaxed slabs, with the film still strained.", "shortest_distance_across_A": "The shortest distance between an atom of the substrate and one of the film.", "interface_dipole_eV": "How far joining raises the film's levels against the substrate's, from where a common vacuum level puts them."}, "search": ["the learned potential PET-MAD, with D3's dispersion, relaxed 32 placings, and has a work of separation of 1.13 J/m² for this one", "PtF₄ ends, before relaxing and in one cell of its face, in F₂, Pt at 1.2 Å, F₄ at 2.3 Å (the cut goes through a plane of F₄, and leaves it partly filled, with F₂)", "Ga₂O₃ ends, before relaxing and in one cell of its face, in O₂, Ga₂ at 0.3 Å, O₂ at 1.1 Å, Ga₂ at 1.9 Å"], "other_endings": [], "bonding": "shortest distance across 1.92 Å (Ga–F, the film's atom first); contacts within 1.17 times their covalent radii and 0.7 Å of both atoms' shortest: Ga–F 5.6 per nm² at 1.92–1.97 Å, O–Pt 3.8 per nm² at 2.09–2.10 Å", "structure": {"cell_A": [[5.534, 0.0, 0.0], [0.0, 9.595, 0.0], [0.0, 0.0, 50.4]], "symbols": "F F Pt F F F F Pt F F F F Pt F F F F Pt F F F F Pt F F F F Pt F F F F Pt F F F F Pt F F F F Pt F F F F Pt F F F F Pt F F F F Pt F F F F Pt F F F F Pt F F F F Pt F F F F Pt F F O O Ga Ga O O Ga Ga O O O O Ga Ga O O Ga Ga O O O O Ga Ga O O Ga Ga O O O O Ga Ga O O Ga Ga O O O O Ga Ga O O Ga Ga O O O O Ga Ga O O Ga Ga O O O O Ga Ga O O Ga Ga O O O O Ga Ga O O Ga Ga O O O O Ga Ga O O Ga Ga O O O O Ga Ga O O Ga Ga O O", "substrate_atoms": 80, "positions_from_the_learned_potential_A": [[3.14, 0.11, 6.99], [1.68, 2.53, 7.26], [3.95, 8.76, 8.36], [0.04, 0.1, 8.06], [3.32, 0.69, 9.53], [2.09, 2.95, 9.82], [4.89, 3.02, 8.75], [3.94, 2.36, 10.38], [0.02, 1.65, 11.05], [2.77, 1.69, 11.9], [4.18, 4.07, 11.45], [1.32, 4.08, 11.82], [2.74, 0.0, 12.91], [4.01, 0.8, 14.05], [1.26, 0.81, 14.05], [5.41, 3.21, 14.08], [2.63, 3.2, 14.08], [1.35, 2.4, 15.22], [2.63, 1.6, 16.36], [5.41, 1.59, 16.36], [1.26, 3.98, 16.39], [4.01, 4.0, 16.39], [5.5, 0.0, 17.53], [1.25, 0.8, 18.67], [4.03, 0.81, 18.67], [2.65, 3.21, 18.7], [5.4, 3.2, 18.7], [4.12, 2.4, 19.84], [5.42, 1.63, 20.96], [2.66, 1.53, 20.98], [4.06, 3.98, 20.97], [1.27, 4.04, 20.88], [2.78, 0.06, 22.28], [4.17, 0.87, 23.25], [1.71, 1.07, 23.81], [0.22, 3.26, 23.49], [2.76, 3.33, 22.83], [1.96, 2.95, 24.49], [3.87, 3.11, 25.07], [2.09, 4.77, 25.16], [0.37, 4.91, 6.99], [4.44, 7.33, 7.26], [1.18, 3.96, 8.36], [2.81, 4.9, 8.06], [0.55, 5.49, 9.53], [4.86, 7.75, 9.82], [2.12, 7.82, 8.75], [1.17, 7.16, 10.38], [2.78, 6.45, 11.05], [0.01, 6.48, 11.9], [1.42, 8.86, 11.45], [4.09, 8.88, 11.82], [5.5, 4.8, 12.91], [1.25, 5.6, 14.05], [4.03, 5.61, 14.05], [2.65, 8.01, 14.08], [5.4, 8.0, 14.08], [4.12, 7.2, 15.22], [5.4, 6.39, 16.36], [2.65, 6.38, 16.36], [4.03, 8.78, 16.39], [1.25, 8.79, 16.39], [2.74, 4.8, 17.53], [4.01, 5.6, 18.67], [1.26, 5.61, 18.67], [5.41, 8.01, 18.7], [2.63, 8.0, 18.7], [1.35, 7.2, 19.84], [2.69, 6.4, 20.89], [5.37, 6.25, 20.84], [1.29, 8.74, 21.11], [3.86, 8.82, 20.99], [0.02, 4.76, 22.09], [1.41, 5.67, 22.96], [4.0, 5.48, 23.26], [2.71, 8.17, 23.62], [5.21, 7.74, 22.89], [4.26, 7.07, 24.4], [0.09, 5.93, 25.02], [4.64, 8.74, 25.34], [3.72, 1.59, 43.41], [0.95, 2.5, 43.41], [2.76, 3.11, 43.0], [5.52, 5.78, 43.0], [1.64, 4.7, 42.43], [4.41, 4.2, 42.43], [3.17, 5.6, 41.61], [0.4, 3.3, 41.61], [2.38, 2.49, 41.18], [5.14, 1.61, 41.18], [0.57, 3.99, 39.82], [3.33, 4.9, 39.82], [5.28, 5.66, 39.45], [2.51, 3.23, 39.45], [4.07, 2.31, 38.69], [1.3, 1.78, 38.69], [0.09, 3.24, 37.93], [2.85, 5.66, 37.93], [4.8, 4.91, 37.59], [2.03, 3.98, 37.59], [2.99, 1.58, 36.15], [0.23, 2.51, 36.16], [2.18, 3.26, 35.81], [4.94, 5.63, 35.81], [0.96, 4.71, 35.05], [3.73, 4.18, 35.05], [2.52, 5.64, 34.28], [5.28, 3.26, 34.28], [1.7, 2.51, 33.94], [4.46, 1.58, 33.94], [5.42, 3.98, 32.51], [2.66, 4.91, 32.51], [4.61, 5.66, 32.17], [1.84, 3.23, 32.17], [3.4, 2.31, 31.41], [0.63, 1.78, 31.42], [4.96, 3.21, 30.65], [2.19, 5.68, 30.65], [4.14, 4.87, 30.32], [1.36, 4.03, 30.31], [2.26, 1.7, 28.93], [5.16, 2.56, 28.86], [1.51, 3.39, 28.53], [4.25, 5.52, 28.55], [0.25, 4.64, 27.55], [3.06, 4.24, 27.63], [1.88, 5.75, 26.81], [4.63, 3.13, 26.87], [1.06, 2.4, 26.33], [3.78, 1.5, 26.87], [3.72, 6.39, 43.41], [0.95, 7.3, 43.41], [2.76, 7.91, 43.0], [5.52, 0.99, 43.0], [1.64, 9.5, 42.43], [4.41, 8.99, 42.43], [3.17, 0.8, 41.61], [0.4, 8.09, 41.61], [2.38, 7.29, 41.18], [5.14, 6.41, 41.18], [0.57, 8.79, 39.82], [3.33, 0.1, 39.82], [5.28, 0.87, 39.45], [2.51, 8.03, 39.45], [4.07, 7.11, 38.69], [1.3, 6.58, 38.69], [0.09, 8.03, 37.93], [2.85, 0.86, 37.93], [4.8, 0.12, 37.59], [2.03, 8.78, 37.59], [2.99, 6.38, 36.15], [0.23, 7.31, 36.16], [2.18, 8.06, 35.81], [4.94, 0.83, 35.81], [0.96, 9.51, 35.05], [3.73, 8.98, 35.05], [2.52, 0.84, 34.28], [5.28, 8.06, 34.28], [1.7, 7.31, 33.94], [4.46, 6.38, 33.94], [5.42, 8.78, 32.51], [2.66, 0.11, 32.51], [4.61, 0.86, 32.17], [1.84, 8.03, 32.17], [3.4, 7.11, 31.42], [0.63, 6.58, 31.42], [4.95, 8.02, 30.63], [2.17, 0.87, 30.63], [4.14, 0.13, 30.29], [1.37, 8.76, 30.29], [2.38, 6.32, 28.87], [5.0, 7.21, 28.91], [1.61, 8.02, 28.51], [4.4, 0.84, 28.54], [0.38, 9.54, 27.8], [3.1, 8.97, 27.81], [1.97, 0.92, 27.17], [4.71, 8.0, 27.12], [0.98, 7.34, 26.85], [3.59, 6.6, 26.32]], "relaxed_positions_A": [[3.14, 0.11, 6.99], [1.68, 2.53, 7.26], [3.95, 8.76, 8.36], [0.04, 0.1, 8.06], [3.32, 0.69, 9.53], [2.09, 2.95, 9.82], [4.89, 3.02, 8.75], [3.94, 2.36, 10.38], [0.02, 1.65, 11.05], [2.77, 1.69, 11.9], [4.18, 4.07, 11.45], [1.32, 4.08, 11.82], [2.74, 0.0, 12.91], [4.01, 0.8, 14.05], [1.26, 0.81, 14.05], [5.41, 3.21, 14.08], [2.63, 3.2, 14.08], [1.35, 2.4, 15.22], [2.63, 1.6, 16.36], [5.41, 1.59, 16.36], [1.26, 3.98, 16.39], [4.01, 4.0, 16.39], [5.5, 0.0, 17.53], [1.25, 0.8, 18.67], [4.03, 0.81, 18.67], [2.65, 3.21, 18.7], [5.4, 3.2, 18.7], [4.12, 2.4, 19.84], [5.4, 1.62, 20.96], [2.67, 1.53, 20.97], [4.08, 3.98, 20.98], [1.27, 4.03, 20.88], [2.79, 0.06, 22.26], [4.17, 0.87, 23.24], [1.7, 1.08, 23.75], [0.21, 3.25, 23.45], [2.74, 3.33, 22.83], [1.93, 2.94, 24.48], [3.83, 3.1, 25.06], [2.06, 4.75, 25.15], [0.37, 4.91, 6.99], [4.44, 7.33, 7.26], [1.18, 3.96, 8.36], [2.81, 4.9, 8.06], [0.55, 5.49, 9.53], [4.86, 7.75, 9.82], [2.12, 7.82, 8.75], [1.17, 7.16, 10.38], [2.78, 6.45, 11.05], [0.01, 6.48, 11.9], [1.42, 8.86, 11.45], [4.09, 8.88, 11.82], [5.5, 4.8, 12.91], [1.25, 5.6, 14.05], [4.03, 5.61, 14.05], [2.65, 8.01, 14.08], [5.4, 8.0, 14.08], [4.12, 7.2, 15.22], [5.4, 6.39, 16.36], [2.65, 6.38, 16.36], [4.03, 8.78, 16.39], [1.25, 8.79, 16.39], [2.74, 4.8, 17.53], [4.01, 5.6, 18.67], [1.26, 5.61, 18.67], [5.41, 8.01, 18.7], [2.63, 8.0, 18.7], [1.35, 7.2, 19.84], [2.67, 6.41, 20.9], [5.38, 6.26, 20.84], [1.3, 8.75, 21.1], [3.86, 8.82, 20.97], [0.04, 4.77, 22.09], [1.41, 5.67, 22.97], [4.02, 5.47, 23.25], [2.72, 8.18, 23.61], [5.19, 7.74, 22.87], [4.26, 7.07, 24.38], [0.07, 5.91, 25.02], [4.63, 8.73, 25.34], [3.71, 1.59, 43.39], [0.94, 2.5, 43.39], [2.75, 3.1, 42.98], [5.51, 5.78, 42.98], [1.63, 4.69, 42.41], [4.4, 4.19, 42.41], [3.16, 5.59, 41.58], [0.39, 3.29, 41.58], [2.36, 2.48, 41.15], [5.13, 1.6, 41.16], [0.55, 3.99, 39.8], [3.32, 4.89, 39.8], [5.27, 5.66, 39.42], [2.5, 3.23, 39.42], [4.06, 2.31, 38.67], [1.29, 1.78, 38.67], [0.08, 3.23, 37.9], [2.84, 5.66, 37.9], [4.79, 4.91, 37.56], [2.02, 3.98, 37.56], [2.98, 1.57, 36.13], [0.22, 2.51, 36.13], [2.17, 3.25, 35.79], [4.93, 5.62, 35.79], [0.95, 4.7, 35.02], [3.72, 4.17, 35.02], [2.51, 5.63, 34.26], [5.27, 3.26, 34.26], [1.69, 2.51, 33.92], [4.45, 1.58, 33.92], [5.41, 3.97, 32.48], [2.65, 4.91, 32.48], [4.6, 5.65, 32.14], [1.83, 3.22, 32.14], [3.39, 2.3, 31.39], [0.62, 1.78, 31.39], [4.95, 3.2, 30.63], [2.18, 5.68, 30.63], [4.12, 4.86, 30.29], [1.35, 4.02, 30.29], [2.25, 1.7, 28.91], [5.15, 2.56, 28.84], [1.5, 3.39, 28.51], [4.25, 5.51, 28.52], [0.25, 4.64, 27.54], [3.07, 4.22, 27.61], [1.86, 5.75, 26.79], [4.63, 3.12, 26.86], [1.05, 2.39, 26.3], [3.77, 1.49, 26.84], [3.71, 6.39, 43.39], [0.94, 7.29, 43.39], [2.75, 7.9, 42.98], [5.51, 0.98, 42.98], [1.63, 9.49, 42.41], [4.4, 8.99, 42.41], [3.16, 0.8, 41.58], [0.39, 8.09, 41.58], [2.36, 7.28, 41.15], [5.13, 6.4, 41.16], [0.55, 8.78, 39.8], [3.32, 0.1, 39.8], [5.27, 0.86, 39.42], [2.5, 8.02, 39.42], [4.06, 7.1, 38.67], [1.29, 6.57, 38.67], [0.08, 8.03, 37.9], [2.84, 0.86, 37.9], [4.79, 0.11, 37.56], [2.02, 8.77, 37.56], [2.98, 6.37, 36.13], [0.22, 7.3, 36.13], [2.17, 8.05, 35.79], [4.93, 0.83, 35.79], [0.95, 9.5, 35.02], [3.72, 8.97, 35.02], [2.51, 0.83, 34.26], [5.27, 8.05, 34.26], [1.69, 7.31, 33.92], [4.45, 6.37, 33.92], [5.41, 8.77, 32.48], [2.65, 0.11, 32.48], [4.6, 0.85, 32.14], [1.83, 8.02, 32.14], [3.39, 7.1, 31.39], [0.62, 6.57, 31.39], [4.94, 8.01, 30.61], [2.16, 0.86, 30.61], [4.13, 0.12, 30.27], [1.36, 8.75, 30.27], [2.36, 6.31, 28.85], [5.0, 7.2, 28.89], [1.6, 8.01, 28.49], [4.39, 0.83, 28.52], [0.37, 9.53, 27.78], [3.09, 8.96, 27.81], [1.97, 0.91, 27.15], [4.69, 7.99, 27.11], [0.96, 7.34, 26.83], [3.57, 6.6, 26.29]], "largest_force_eV_per_A": 0.193}, "notes_on_the_results": {"warnings": ["The slab of PtF₄ carries a field, by which its levels are put 0.20 eV higher at the interface than in its middle. The values are less sure for that.", "Alone, the slab of PtF₄ has states deep in its gap, as a face that isn't fully reconstructed does. Its bare levels, the dipole and the work may therefore be far from a real surface's, and so may the line-up where the crystals hardly bond.", "The joined cell has rearranged, moving an atom of F in PtF₄ by 2.0 Å, and another search could end elsewhere.", "Alone, the slab of PtF₄ has rearranged, moving an atom of F by 2.1 Å. Its bare levels are that slab's, and the work is measured against it."]}, "run_times": ["structure search with the learned potential PET-MAD and D3 (180 atoms): 767 s on 16 vCPUs (AMD EPYC).", "r²SCAN+rVV10 potentials and edges of a bulk crystal in our DFT code, 2 runs (10 atoms): 5 to 12 s each on 16 vCPUs (AMD EPYC).", "HSE06 band edges of a bulk crystal in our DFT code, 2 runs (10 atoms): 7 to 19 s each on 16 vCPUs (AMD EPYC).", "r²SCAN+rVV10 relaxation of a slab in our DFT code, 3 runs (80 to 180 atoms): 107 to 1,005 s each on 16 vCPUs (AMD EPYC, Intel Xeon).", "r²SCAN+rVV10 single point of a slab in our DFT code, 3 runs (80 to 180 atoms): 28 to 306 s each on 16 vCPUs (AMD EPYC, Intel Xeon)."]}